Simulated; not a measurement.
{"formula": "W6AlSi", "space_group": "Pm-3", "property": "Bader charges", "method": {"name": "r²SCAN, with Bader's analysis of the density", "program": "our DFT code", "known_error": "In our tests on over 100 crystals, our DFT code's and VASP's mean charges of an element differed by 0.01 e in the median, and by about 0.3 e at most, in perchlorates, where our DFT code's match a calculation with all the electrons."}, "notes": ["A Bader charge is not an oxidation state: in a salt it's usually smaller, and in an alloy it also counts how the atoms share the space.", "Our own script averages the atoms' charges, and gives any maximum of the density on a bond between two like atoms of a non-metal or metalloid to those atoms.", "Electrons between the atoms, as in an electride, count as an atom's unless the density has a maximum there.", "The values leave out spin–orbit coupling."], "values": {"mean_charges_e": {"W": -0.22, "Al": 1.84, "Si": -0.53}, "mean_basin_volumes_Å3": {"W": 16.8, "Al": 5.6, "Si": 14.2}}, "structure": {"cell": {"a": 4.942}, "sites": [["W", "6f", 0.2507, 0, 0.5], ["Al", "1a", 0, 0, 0], ["Si", "1b", 0.5, 0.5, 0.5]], "relaxed_in": "r²SCAN", "starting_structure": "a guess, made by putting other elements into another crystal's structure, and relaxing or resizing it with learned potentials"}, "ground_state": {"method": "r²SCAN", "program": "our DFT code", "energy_above_hull_meV_per_atom": 22, "magnetic_order": "none"}, "run_times": {"this_property": ["Our DFT code, r²SCAN single point with Bader charges (8 atoms, 686 k-points): 18 s on 4 vCPUs (AMD EPYC)."]}}